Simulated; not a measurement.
{"property": "segregation of a dopant, solute or vacancy to a planar fault", "host": "Ge", "host_structure": "diamond-cubic", "fault": "intrinsic stacking fault on (1 1 1)", "guest": "interstitial Na, at a charge of +1", "series": ["Interstitials at the intrinsic stacking fault on (1 1 1) in diamond-cubic Ge"], "definition": "A segregation energy is that of the cell with the guest at a site, less that with it at the reference, 11.9 Å from the fault's middle. A negative one means that the fault binds the guest. The cell has a uniform background of opposite charge, and no free carriers. The record is for this charge alone, which needn't be the stable one.", "method": "r²SCAN in VASP 6.6.1, with plane waves and PAW, in a fixed periodic cell of 192 sites, in which the faults lie 26 Å apart and the guest 13.9 Å from its images. The learned potential PET-MAD, which knows no charge, relaxed 16 starts, in the empty spheres and bonds near the fault and far from it. r²SCAN relaxed every atom from 11 starts, among them the potential's lowest forms, shaken and without symmetry. It took the PAW files Ge and Na_pv, and our own optimiser moved the atoms. Any Bader charges are critic2's, on VASP's grid, and any moments are within the PAW spheres. The plane waves had a cutoff of 350 eV, with Gaussian smearing of 0.01 eV, and energies are taken to zero width. The k-mesh was 2×2×1, shifted off Γ. Each final structure was run with and without spin, unless it had closed shells and a gap of over 0.4 eV, and the lower state kept. HSE06 and PBEsol repeated the main sites as single points on r²SCAN's structures, at 350 and 350 eV. The structures were scaled by 1.004 for PBEsol, which brings the pure host to that functional's own volume. HSE06 began from r²SCAN's spin, at the one k-point (¼, ¼, ¼) and with a coarser grid for the orbitals, and its energies add r²SCAN's change from those to its own mesh and grid. There is no spin–orbit coupling, and no vibration or temperature. Neighbours are listed out to 3.00 Å, or to 1.22 times the nearest one's distance if that is more. The clean fault's and the perfect crystal's values are from smaller cells, with their own meshes and cutoffs. VASP's warning BRMIX is harmless where it comes from starting a charged cell with neutral atoms' densities.", "known_errors": "No segregation energy has been checked against a measurement. Wider or longer cells moved ten guests' energies by 0.003 eV (3%) on average, and at most by 0.019. A search with about three times the starts, and harder shakes, changed one of 32 cases drawn at random by over 0.01 eV: an interstitial H, by 0.08. None of those guests had a lone pair. Any checks and tests that are quoted were made in another program, our DFT code, on like cells. On 33 cases in semiconductors, the two programs' segregation energies differed on average by 0.005 eV (2%) in r²SCAN and 0.004 (2%) in HSE06, and at most by 0.04 of 1.5 eV.", "segregation_energy_on_the_lowest_site_found_in_the_fault's_own_layers_eV": {"r2SCAN": -0.549, "HSE06": -0.55, "PBEsol": -0.524}, "agreement": "The methods agree on the sign. They span 0.026, or 5% of their mean size.", "sites": [{"height_ang": -1.65, "segregation_energy_eV": {"r2SCAN": -0.549, "HSE06": -0.55, "PBEsol": -0.524}, "r2SCAN": {"neighbours_ang": "2 Ge at 2.734, 4 Ge at 2.740, 4 Ge at 3.120, 2 Ge at 3.126", "bader_charge_e": 0.8, "gap_on_a_mesh_that_misses_the_band_edges_eV": 0.86}}, {"height_ang": -4.53, "segregation_energy_eV": {"r2SCAN": -0.017}, "r2SCAN": {"neighbours_ang": "3 Ge at 2.607, 1 Ge at 2.613, 3 Ge at 2.890, 3 Ge at 2.897", "bader_charge_e": 0.8, "gap_on_a_mesh_that_misses_the_band_edges_eV": 0.85}}, {"height_ang": -5.34, "segregation_energy_eV": {"r2SCAN": -0.011}, "r2SCAN": {"neighbours_ang": "2 Ge at 2.605, 2 Ge at 2.614, 1 Ge at 2.878, 4 Ge at 2.893, 1 Ge at 2.906", "bader_charge_e": 0.8, "gap_on_a_mesh_that_misses_the_band_edges_eV": 0.84}}, {"height_ang": -11.09, "segregation_energy_eV": {"r2SCAN": 0.002}, "r2SCAN": {"neighbours_ang": "1 Ge at 2.602, 3 Ge at 2.611, 3 Ge at 2.889, 3 Ge at 2.897", "bader_charge_e": 0.8, "gap_on_a_mesh_that_misses_the_band_edges_eV": 0.81}}, {"height_ang": -11.9, "role": "the reference", "stands_at_eV": 0.0, "r2SCAN": {"neighbours_ang": "2 Ge at 2.606, 2 Ge at 2.611, 1 Ge at 2.885, 4 Ge at 2.894, 1 Ge at 2.902", "bader_charge_e": 0.8, "gap_on_a_mesh_that_misses_the_band_edges_eV": 0.82}}], "clean_fault_r2SCAN": {"energy_mJ_per_m2": 77.3, "expansion_along_the_normal_ang": 0.038, "volume_for_each_site_ang3": 22.94}, "perfect_crystal_r2SCAN": {"space_group": "Fd-3m (227)", "unstrained_cell_to_which_the_indices_refer": {"a_ang": 5.68, "b_ang": 5.68, "c_ang": 5.68, "alpha": 90.0, "beta": 90.0, "gamma": 90.0}, "bulk_modulus_at_fixed_shape_and_sites_GPa": 73, "unstrained_gap_on_its_own_denser_mesh_eV": 0.37}, "structures_r2SCAN": {"about": "The atoms are those nearest the guest, in Å from it, with z along the fault's normal.", "cell_ang": [[12.049, -6.957, 0.0], [0.0, 13.913, 0.0], [0.0, 0.0, 26.272]], "at_a_height_of_-1.65_ang": ["Na 0.000 0.000 0.000", "Ge 0.002 -2.419 -1.275", "Ge 0.002 -2.420 1.273", "Ge -2.097 1.218 -1.274", "Ge -2.098 1.219 1.273", "Ge 2.099 1.217 -1.274", "Ge 2.100 1.218 1.272", "Ge -2.021 -1.162 -2.070", "Ge 2.023 -1.163 -2.071", "Ge -2.021 -1.161 2.074", "Ge 2.023 -1.162 2.073", "Ge 0.000 2.341 -2.070", "Ge 0.000 2.341 2.073"], "at_the_reference": ["Na 0.000 0.000 0.000", "Ge 2.124 1.226 -0.876", "Ge -0.007 -0.003 2.608", "Ge -2.134 1.224 -0.873", "Ge -0.007 -2.461 -0.873", "Ge 2.039 1.178 1.667", "Ge -0.007 2.355 -1.680", "Ge 2.036 -1.184 -1.680", "Ge -2.054 1.176 1.668", "Ge -0.009 -2.366 1.668", "Ge -2.050 -1.184 -1.678"]}, "run_times": ["r²SCAN relaxation of the perfect crystal, in VASP (2 atoms): 169 s on 16 vCPUs (AMD EPYC).", "r²SCAN relaxation of a fault, with single points of it and of the perfect crystal, in VASP (16 atoms): 243 s on 32 vCPUs (AMD EPYC).", "a search of a guest's sites and forms on the learned potential PET-MAD (192 atoms): 176 s on 16 vCPUs (AMD EPYC).", "r²SCAN runs of the wide cell without a guest, in VASP, 2 runs (192 atoms): 423 to 1,916 s each on 32 vCPUs (AMD EPYC, Intel Xeon).", "r²SCAN relaxation and single point of a guest at one site, in VASP, 11 runs (193 atoms): 1,335 to 5,683 s each on 32 vCPUs (AMD EPYC, Intel Xeon).", "HSE06 single points on r²SCAN's structures, in VASP, 2 runs (193 atoms): 1,695 to 2,265 s each on 32 vCPUs (AMD EPYC, Intel Xeon).", "PBEsol search for the perfect crystal's volume, in VASP (2 atoms): 15 s on 16 vCPUs (AMD EPYC).", "PBEsol single points on r²SCAN's structures, in VASP, 2 runs (193 atoms): 226 to 273 s each on 32 vCPUs (AMD EPYC)."]}